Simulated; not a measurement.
{"material": "amorphous As₂₇Ge₂₀Si₁₀Te₄₃", "family": "chalcogenide glasses", "design": {"Ge": 20, "As": 27, "Sb": 0, "Si": 10, "Ga": 0, "chalcogens": {"Te": 100}}, "nominal_atomic_percent": {"As": 27, "Ge": 20, "Si": 10, "Te": 43.0}, "method": "One small cell of this glass, which a learned potential quenched from the melt. r²SCAN-D3 in the DFT code relaxed the atoms without spin, in a cell whose volume the potential had set, and HSE06 was run on the result. A gap lies between a cell's highest filled and lowest empty levels at Γ. The gap without tail states leaves about four orbitals per hundred atoms out of each band. The formation energy is from the elements' crystals, with no correction. The quench is many orders of magnitude faster than any real melt's, and the glass has no hydrogen or pores, so a deposited film may be denser or lighter. This composition may crystallise or unmix when it is really melted. In tests r²SCAN-D3 lowered the potential's resting cells by 20 to 75 meV/atom, so the potential's structures are approximate.", "check_against_measurements": "None of these values has been checked against measurements.", "atoms_in_the_cell": {"As": 22, "Ge": 16, "Si": 8, "Te": 35}, "shows_crystalline_order": false, "formation_energy_ev_per_atom": 0.061, "r2scan_gap_ev": 0.396, "r2scan_gap_without_tail_states_ev": 1.084, "hse06_gap_ev": 0.538, "hse06_gap_without_tail_states_ev": 1.43, "relaxation": {"converged": true, "steps": 26, "energy_change_ev": -2.802, "largest_force_left_ev_per_angstrom": 0.035}, "structure_from_the_learned_potential": {"cubic_cell_side_angstrom": 13.651, "positions_angstrom": {"As": [[2.477, 10.883, 7.847], [7.952, 1.336, 6.626], [2.823, 12.545, 9.714], [12.165, 10.696, 7.799], [12.802, 6.105, 4.907], [5.714, 10.866, 10.795], [8.185, 8.038, 10.655], [2.859, 5.245, 6.044], [12.132, 12.284, 3.909], [4.877, 3.265, 8.809], [10.641, 8.123, 10.39], [9.912, 2.227, 10.151], [10.357, 9.021, 8.047], [8.844, 11.452, 12.363], [5.237, 12.69, 9.106], [0.887, 12.595, 12.918], [12.548, 9.82, 3.777], [6.314, 9.101, 7.311], [0.687, 4.204, 5.55], [8.653, 4.351, 10.169], [0.861, 3.441, 3.215], [3.336, 10.732, 11.374]], "Ge": [[10.621, 12.44, 0.154], [10.193, 7.59, 5.903], [6.524, 8.762, 1.051], [10.302, 9.711, 2.702], [0.229, 4.289, 10.542], [8.14, 9.848, 8.927], [2.441, 1.621, 3.825], [6.059, 6.045, 11.615], [6.422, 1.277, 8.587], [8.257, 9.112, 12.875], [2.938, 6.614, 3.916], [10.777, 5.647, 10.309], [2.721, 11.262, 4.235], [11.202, 12.393, 6.249], [8.933, 12.106, 9.927], [4.876, 11.101, 7.249]], "Si": [[5.457, 4.177, 3.376], [8.007, 0.784, 10.298], [6.599, 12.132, 12.617], [9.919, 2.123, 7.758], [0.194, 9.871, 1.744], [2.887, 9.266, 9.531], [11.105, 4.409, 4.667], [10.301, 4.259, 6.906]], "Te": [[4.084, 3.789, 1.284], [5.612, 6.642, 3.84], [4.522, 3.684, 11.374], [2.151, 8.86, 5.235], [8.558, 12.422, 6.57], [9.423, 5.156, 2.909], [1.232, 7.627, 1.136], [4.732, 7.65, 8.842], [1.333, 13.302, 5.242], [8.173, 4.799, 12.702], [4.258, 3.008, 5.37], [2.317, 5.864, 10.755], [11.147, 1.249, 13.263], [2.129, 11.502, 1.619], [4.63, 7.538, 13.319], [6.604, 0.998, 12.43], [9.678, 12.35, 2.625], [12.135, 2.34, 3.582], [5.731, 11.355, 1.169], [0.001, 0.914, 0.719], [12.372, 5.123, 8.241], [12.647, 10.699, 13.236], [2.494, 2.148, 8.265], [0.723, 8.112, 10.029], [3.849, 1.032, 1.68], [5.166, 11.985, 4.848], [11.576, 12.115, 9.916], [10.333, 8.228, 0.5], [0.943, 1.799, 10.558], [7.698, 3.012, 3.129], [12.108, 1.064, 7.082], [8.412, 5.9, 6.968], [8.502, 9.001, 4.408], [12.721, 6.317, 2.256], [12.162, 4.906, 12.386]]}}, "structure_relaxed_by_dft": {"cubic_cell_side_angstrom": 13.651, "positions_angstrom": {"As": [[2.122, 10.942, 8.508], [7.69, 1.339, 6.568], [2.344, 12.361, 10.662], [11.862, 10.488, 7.775], [12.874, 5.964, 4.413], [5.84, 11.428, 10.886], [8.053, 8.131, 10.778], [2.921, 5.254, 5.68], [12.32, 12.284, 4.094], [5.037, 3.216, 8.777], [10.492, 8.19, 10.3], [9.991, 2.404, 9.868], [9.86, 9.074, 8.056], [8.841, 11.434, 12.494], [4.863, 13.201, 9.473], [1.084, 12.171, 12.86], [12.348, 9.776, 3.951], [6.015, 9.624, 7.57], [0.784, 4.137, 5.224], [8.6, 4.469, 10.027], [1.08, 3.169, 3.018], [3.695, 10.546, 11.794]], "Ge": [[10.633, 12.418, 0.183], [10.11, 7.6, 5.936], [6.231, 8.861, 1.138], [10.118, 9.843, 2.87], [0.489, 4.424, 10.015], [7.786, 10.121, 9.266], [2.603, 1.254, 3.791], [6.144, 5.832, 11.396], [6.532, 1.201, 8.773], [8.105, 9.121, 13.066], [3.36, 6.837, 3.696], [10.73, 5.753, 9.969], [2.474, 10.992, 4.713], [10.982, 12.288, 6.209], [9.027, 12.173, 10.138], [4.446, 11.538, 7.749]], "Si": [[5.7, 4.232, 3.146], [8.237, 0.894, 10.392], [6.759, 12.47, 12.871], [9.746, 2.129, 7.514], [0.041, 9.888, 2.002], [2.98, 9.255, 9.917], [11.227, 4.236, 4.297], [10.266, 4.173, 6.498]], "Te": [[4.16, 4.151, 1.144], [6.121, 6.607, 3.817], [4.537, 3.374, 11.357], [2.729, 8.606, 5.697], [8.292, 12.439, 6.068], [9.5, 5.109, 2.649], [1.14, 7.754, 1.276], [4.77, 7.745, 8.91], [0.637, 12.448, 5.875], [8.459, 4.785, 12.634], [4.373, 3.105, 5.082], [2.592, 5.727, 11.027], [11.266, 1.057, 12.851], [2.09, 11.357, 2.128], [4.658, 7.373, 13.233], [7.424, 1.266, 12.805], [9.487, 12.372, 2.492], [12.286, 2.167, 3.237], [5.609, 11.607, 1.23], [0.27, 0.86, 0.0], [12.224, 5.295, 7.807], [12.595, 10.594, 13.354], [2.817, 1.89, 7.984], [0.882, 8.104, 10.586], [3.952, 1.361, 1.421], [4.645, 12.412, 5.298], [11.633, 11.962, 9.916], [10.259, 8.306, 0.716], [1.113, 1.857, 10.116], [7.845, 2.885, 2.873], [11.878, 0.923, 7.053], [8.279, 5.701, 6.621], [8.389, 9.286, 4.702], [12.876, 5.844, 1.764], [12.295, 4.885, 11.881]]}}, "run_times": ["a learned potential's quench at 0.5 K/ps in LAMMPS, 4 melts to a run, 4 runs (400 atoms): 5,333 to 8,812 s each on 4 vCPUs (AMD EPYC, Intel Xeon).", "a learned potential's quench of 6 small cells in LAMMPS (81 atoms): 368 s on 4 vCPUs (AMD EPYC).", "r²SCAN-D3 relaxation, 6 runs (80 to 82 atoms): 186 to 405 s each on 16 vCPUs (AMD EPYC, Intel Xeon).", "r²SCAN-D3 single point, 6 runs (80 to 82 atoms): 10 to 37 s each on 16 vCPUs (AMD EPYC, Intel Xeon).", "HSE06 single point, 6 runs (80 to 82 atoms): 25 to 44 s each on 16 vCPUs (AMD EPYC)."]}